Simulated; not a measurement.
{"property": "energy of slip along a plane", "host": "Pd", "host_structure": "fcc", "slip": "slip by 1/6[1 1 -2] on (1 1 1), beside an intrinsic fault, as in twinning", "series": ["The slip by 1/6[1 1 -2] on (1 1 1), beside an intrinsic fault, as in twinning in fcc crystals", "Slip in fcc Pd"], "definition": "It's the generalised stacking-fault energy: the excess over the perfect crystal, for each unit of area, as the crystal above a plane slips on that below. Its highest value is the unstable fault energy, and isn't a dislocation's Peierls barrier. On the straight path the atoms and the cell relax only along the normal. No atom relaxes along the vector, and the plane keeps its smallest cell, so a lower route may exist.", "method": "r²SCAN, with plane waves and PAW, in a leaning periodic cell of 10 atoms with no vacuum, and one slip plane in its 23 Å. The learned potential PET-MAD mapped 77 shifts, up to 0.6 Å to either side of the straight path. It found no route over 4% lower, and r²SCAN's top fell by under 2% when it was shaken and freed sideways. The plane waves faded out smoothly about a cutoff of 390 eV, with Gaussian smearing of 0.2 eV, and energies are taken to zero width. It was relaxed on 17×17×2 k-points, and its energy is on 31×31×4. r²SCAN gives the perfect crystal a moment of up to 0.39 μB an atom, though it isn't a magnet, so every run was without spin. PBEsol, RPBE and LDA repeated the highest points and the end as single points on r²SCAN's structures, at 360, 360 and 360 eV. The structures were scaled by 0.992 for PBEsol, 1.018 for RPBE and 0.982 for LDA, which brings the pure host to that functional's own volume. There is no spin–orbit coupling, and no vibration or temperature. Neighbours are listed out to 3.37 Å, or to 1.22 times the nearest one's distance if that is more.", "known_errors": "The energy of slip hasn't been checked against measurements. Cells half as long again moved six curves' tops by 0.3% on average. A search on a wider grid, with about four times the points, found no lower unbroken path for any of 20 curves drawn at random.", "geometry_r2SCAN": {"vector_in_the_printed_cells_ang": [1.382, 0.798, 0.0], "its_length_ang": 1.596, "gap_between_the_atomic_planes_ang": 2.257}, "straight_path": {"highest_energy_mJ_per_m2": {"r2SCAN": 294, "PBEsol": 325, "RPBE": 250, "LDA": 348}, "agreement": "The methods agree on the sign. They span 98, or 32% of their mean size.", "its_share_of_the_vector": 0.5, "steepest_slope_r2SCAN_GPa": 2.75, "curve_r2SCAN": {"share_of_the_vector": [0.0, 0.1, 0.2, 0.3, 0.4, 0.5, 0.6, 0.7, 0.8, 0.9, 1.0], "energy_mJ_per_m2": [161, 178, 215, 255, 284, 294, 283, 253, 212, 174, 157], "restoring_stress_GPa": [0.0, 2.06, 2.75, 2.37, 1.32, -0.03, -1.38, -2.42, -2.79, -2.11, 0.0], "expansion_along_the_normal_ang": [0.03, 0.04, 0.06, 0.08, 0.09, 0.09, 0.09, 0.08, 0.06, 0.04, 0.03], "shortest_distance_across_the_plane_ang": ["Pd–Pd 2.77", "Pd–Pd 2.74", "Pd–Pd 2.72", "Pd–Pd 2.71", "Pd–Pd 2.70", "Pd–Pd 2.70", "Pd–Pd 2.70", "Pd–Pd 2.71", "Pd–Pd 2.72", "Pd–Pd 2.74", "Pd–Pd 2.77"]}, "at_the_highest_point_r2SCAN": {"on_the_coarser_mesh_mJ_per_m2": 283, "nearest_inequivalent_atoms": [{"element": "Pd", "height_ang": -3.44, "neighbours_ang": "6 Pd at 2.765, 3 Pd at 2.775, 3 Pd at 2.780", "bader_charge_e": 0.0}, {"element": "Pd", "height_ang": -1.16, "neighbours_ang": "2 Pd at 2.701, 6 Pd at 2.765, 3 Pd at 2.780, 2 Pd at 3.334", "bader_charge_e": 0.0}, {"element": "Pd", "height_ang": 1.16, "neighbours_ang": "2 Pd at 2.701, 9 Pd at 2.766, 2 Pd at 3.334", "bader_charge_e": 0.0}, {"element": "Pd", "height_ang": 3.42, "neighbours_ang": "9 Pd at 2.765, 3 Pd at 2.769", "bader_charge_e": 0.0}], "cell_ang": [[2.765, 0.0, 0.0], [1.382, 2.394, 0.0], [-0.691, -0.399, 22.666]], "atoms_ang": ["Pd 1.382 0.798 1.079", "Pd 2.765 1.596 3.335", "Pd 0.000 0.000 5.589", "Pd 1.382 0.798 7.859", "Pd 0.000 0.000 10.135", "Pd 2.073 1.197 12.456", "Pd 3.456 1.995 14.719", "Pd 0.691 0.399 16.975", "Pd 2.073 1.197 19.231", "Pd 3.456 1.995 21.488"]}}, "energy_at_the_straight_path's_end_mJ_per_m2": {"r2SCAN": 157, "PBEsol": 161, "RPBE": 125, "LDA": 175}, "perfect_crystal_r2SCAN": {"space_group": "Fm-3m (225)", "unstrained_cell_to_which_the_indices_refer": {"a_ang": 3.91, "b_ang": 3.91, "c_ang": 3.91, "alpha": 90.0, "beta": 90.0, "gamma": 90.0}, "bulk_modulus_at_fixed_shape_and_sites_GPa": 184, "atoms": [{"element": "Pd", "neighbours_ang": "12 Pd at 2.765", "bader_charge_e": 0.0}]}, "run_times": ["r²SCAN relaxation of the perfect crystal, in the DFT code (1 atoms): 13 s on 8 vCPUs (AMD EPYC).", "a search of paths of slip on the learned potential PET-MAD (6 atoms): 31 s on 16 vCPUs (AMD EPYC).", "r²SCAN single points of the perfect crystal, in the DFT code (10 atoms): 163 s on 8 vCPUs (AMD EPYC).", "r²SCAN relaxations and single points along a slip, in the DFT code, 2 runs (10 atoms): 234 to 450 s each on 16 vCPUs (AMD EPYC 9755, AMD EPYC 9R45).", "PBEsol search for the perfect crystal's volume, in the DFT code (1 atoms): 3 s on 8 vCPUs (AMD EPYC).", "PBEsol single points on r²SCAN's structures, in the DFT code (10 atoms): 77 s on 16 vCPUs (Intel Xeon).", "RPBE search for the perfect crystal's volume, in the DFT code (1 atoms): 6 s on 8 vCPUs (AMD EPYC).", "RPBE single points on r²SCAN's structures, in the DFT code (10 atoms): 75 s on 16 vCPUs (AMD EPYC 9755).", "LDA search for the perfect crystal's volume, in the DFT code (1 atoms): 5 s on 8 vCPUs (AMD EPYC).", "LDA single points on r²SCAN's structures, in the DFT code (10 atoms): 35 s on 16 vCPUs (AMD EPYC)."]}